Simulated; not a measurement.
{"material": "amorphous Al₆₁Si₃₉ oxynitride with 14% N", "family": "silicate, aluminate and oxynitride glasses", "design": {"Al": 61, "Mg": 0, "Sr": 0, "La": 0, "Y": 0, "Sc": 0, "Ta": 0, "Ti": 0, "nitrogen": 14}, "nominal_atomic_percent": {"Al": 23.61, "Si": 15.09, "O": 52.72, "N": 8.58}, "method": "One small cell of this glass, which a learned potential quenched from the melt. r²SCAN in the DFT code relaxed the atoms without spin, in a cell whose volume the potential had set, and HSE06 was run on the result. A gap lies between a cell's highest filled and lowest empty levels at Γ, so tail and defect states count. The formation energy is from the elements' crystals and O₂ and N₂ molecules, with no correction. The quench is many orders of magnitude faster than any real melt's, and the glass has no hydrogen or pores, so a deposited film may be denser or lighter. This composition may crystallise, unmix or lose nitrogen when it is really melted.", "check_against_measurements": "None of these values has been checked against measurements.", "atoms_in_the_cell": {"Al": 19, "N": 7, "O": 42, "Si": 12}, "shows_crystalline_order": false, "formation_energy_ev_per_atom": -2.726, "r2scan_gap_ev": 2.843, "hse06_gap_ev": 3.789, "relaxation": {"converged": true, "steps": 5, "energy_change_ev": -0.074, "largest_force_left_ev_per_angstrom": 0.047}, "structure_from_the_learned_potential": {"cubic_cell_side_angstrom": 9.914, "positions_angstrom": {"Al": [[1.749, 1.01, 7.35], [4.387, 8.898, 7.401], [6.959, 0.763, 5.733], [0.502, 7.086, 3.316], [2.365, 4.376, 7.899], [7.78, 7.181, 3.168], [6.92, 6.15, 6.038], [9.183, 8.163, 6.101], [1.247, 0.103, 2.194], [4.608, 6.376, 8.405], [4.064, 1.92, 8.062], [9.363, 8.33, 0.422], [7.217, 8.825, 7.813], [4.05, 3.055, 3.279], [6.262, 0.168, 2.533], [1.727, 4.418, 4.858], [6.852, 4.072, 4.057], [6.407, 8.205, 0.439], [4.394, 3.771, 0.406]], "N": [[4.134, 2.066, 9.848], [2.862, 9.732, 1.404], [0.32, 3.256, 5.279], [7.874, 8.709, 9.467], [1.579, 5.619, 3.511], [7.837, 4.755, 5.43], [5.079, 4.026, 4.419]], "O": [[1.612, 8.427, 3.04], [7.813, 7.319, 6.942], [7.264, 5.394, 2.742], [9.114, 7.489, 4.449], [3.46, 4.172, 1.929], [6.077, 6.404, 0.444], [7.566, 1.246, 2.302], [2.525, 2.883, 4.159], [3.33, 0.315, 7.751], [1.248, 5.659, 7.981], [6.011, 3.902, 1.004], [0.1, 3.43, 8.954], [5.515, 7.944, 8.464], [0.819, 8.016, 6.834], [6.067, 9.799, 4.355], [4.672, 1.543, 2.539], [1.185, 4.891, 0.892], [4.34, 8.207, 3.191], [5.421, 9.705, 0.908], [3.015, 4.66, 6.159], [3.168, 7.439, 8.06], [0.679, 1.224, 3.315], [2.407, 2.638, 7.757], [6.429, 7.149, 4.571], [4.371, 8.246, 5.798], [4.961, 2.927, 6.947], [5.959, 0.133, 7.127], [3.812, 4.85, 8.987], [9.738, 0.117, 1.164], [6.87, 8.373, 2.265], [8.134, 1.697, 9.624], [8.409, 4.993, 0.407], [7.498, 2.295, 4.848], [1.62, 0.803, 5.664], [0.295, 0.888, 8.232], [8.326, 2.546, 7.178], [0.891, 7.835, 9.5], [9.259, 7.298, 1.969], [8.292, 9.67, 6.303], [2.993, 6.769, 1.489], [9.538, 2.832, 1.525], [5.369, 5.578, 6.843]], "Si": [[8.59, 3.297, 5.739], [3.062, 8.24, 2.204], [2.28, 5.364, 1.998], [1.202, 1.929, 4.63], [5.264, 8.323, 4.508], [6.948, 5.184, 1.104], [9.189, 2.088, 8.457], [8.699, 1.439, 1.22], [4.16, 0.852, 1.057], [9.754, 4.089, 0.504], [4.654, 4.226, 6.041], [1.486, 7.259, 8.114]]}}, "structure_relaxed_by_dft": {"cubic_cell_side_angstrom": 9.914, "positions_angstrom": {"Al": [[1.752, 1.001, 7.358], [4.384, 8.9, 7.395], [6.967, 0.763, 5.721], [0.496, 7.082, 3.318], [2.343, 4.367, 7.901], [7.783, 7.169, 3.173], [6.931, 6.163, 6.055], [9.174, 8.166, 6.096], [1.237, 0.113, 2.202], [4.6, 6.382, 8.39], [4.063, 1.928, 8.061], [9.368, 8.318, 0.404], [7.218, 8.839, 7.813], [4.049, 3.052, 3.288], [6.271, 0.143, 2.53], [1.728, 4.415, 4.861], [6.86, 4.089, 4.072], [6.417, 8.197, 0.43], [4.413, 3.772, 0.396]], "N": [[4.144, 2.069, 9.847], [2.861, 9.739, 1.405], [0.332, 3.253, 5.303], [7.877, 8.689, 9.46], [1.571, 5.613, 3.515], [7.85, 4.771, 5.433], [5.088, 4.018, 4.414]], "O": [[1.598, 8.435, 3.043], [7.809, 7.334, 6.951], [7.273, 5.378, 2.734], [9.111, 7.474, 4.448], [3.463, 4.17, 1.926], [6.077, 6.4, 0.452], [7.553, 1.243, 2.284], [2.524, 2.885, 4.163], [3.338, 0.317, 7.774], [1.232, 5.657, 7.937], [6.03, 3.889, 1.0], [0.104, 3.429, 8.966], [5.502, 7.949, 8.471], [0.812, 8.01, 6.829], [6.063, 9.793, 4.347], [4.672, 1.55, 2.535], [1.179, 4.891, 0.898], [4.333, 8.207, 3.195], [5.419, 9.697, 0.919], [3.018, 4.651, 6.165], [3.156, 7.431, 8.04], [0.675, 1.234, 3.329], [2.407, 2.636, 7.759], [6.431, 7.141, 4.568], [4.376, 8.235, 5.8], [4.962, 2.933, 6.95], [5.963, 0.127, 7.116], [3.811, 4.852, 8.985], [9.736, 0.115, 1.164], [6.884, 8.362, 2.259], [8.139, 1.712, 9.629], [8.409, 5.008, 0.405], [7.514, 2.319, 4.853], [1.646, 0.797, 5.663], [0.283, 0.9, 8.213], [8.318, 2.57, 7.187], [0.897, 7.82, 9.488], [9.261, 7.284, 1.966], [8.3, 9.679, 6.287], [2.974, 6.775, 1.5], [9.505, 2.851, 1.539], [5.376, 5.579, 6.839]], "Si": [[8.6, 3.308, 5.754], [3.048, 8.246, 2.219], [2.277, 5.359, 2.006], [1.208, 1.927, 4.645], [5.266, 8.314, 4.514], [6.949, 5.182, 1.095], [9.187, 2.098, 8.461], [8.698, 1.443, 1.218], [4.169, 0.854, 1.054], [9.744, 4.091, 0.506], [4.654, 4.226, 6.038], [1.479, 7.25, 8.101]]}}, "run_times": ["a learned potential's quench at 7 K/ps in LAMMPS, 4 melts to a run, 4 runs (398 to 403 atoms): 4,124 to 4,232 s each on 4 vCPUs (AMD EPYC).", "a learned potential's quench of 6 small cells in LAMMPS (80 atoms): 254 s on 4 vCPUs (AMD EPYC).", "r²SCAN relaxation, 6 runs (78 to 80 atoms): 12 to 102 s each on 16 vCPUs (AMD EPYC, Intel Xeon).", "r²SCAN single point, 6 runs (78 to 80 atoms): 4 to 14 s each on 16 vCPUs (AMD EPYC, Intel Xeon).", "HSE06 single point, 6 runs (78 to 80 atoms): 18 to 33 s each on 16 vCPUs (AMD EPYC, Intel Xeon)."]}